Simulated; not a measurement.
{"material": "Fd-3m LaRh₂(111) on C2/c SnNb₂O₆(100)", "family": "metals on semiconductors and insulators", "design": {"substrate": "SnNb2O6", "film": "LaRh2", "fit": 1}, "method": "One abrupt interface between two stoichiometric slabs in vacuum, at 0 K, with the film strained to the substrate. Indices are on the axes of each space group's standard setting. Each crystal was relaxed beforehand in r²SCAN+rVV10 in VASP. The learned potential PET-MAD ranked its faces and endings, and with D3 chose the arrangement, and but for magnetic metals and some other magnets set the film's thinning and inner displacements and each slab's far face, which DFT holds as they are. r²SCAN+rVV10 in our DFT code (PAW, 480 eV, dipole correction) relaxed up to 6 Å on each side of the interface, and the same atoms of each slab alone, for up to three pairs of endings. The values are those of the pair with the highest work of separation less the cost of its two cuts, which is the potential's less what the bare slabs gain in DFT. Band edges are those of the unstrained bulk crystals in HSE06, plus any spin–orbit shift from r²SCAN in VASP, lined up by the atoms' potentials in each slab's middle, and followed to the interface along any field there.", "check_against_measurements": {"summary": "The barriers were compared with published measurements on 249 pairs, whatever face was measured and with a pair's two barriers related by its measured gap, and were 0.45 eV off for electrons and 0.53 for holes (root mean square), with the largest misses on wide gaps. Their differences between two substrates under one metal beat predicting none, though for electrons only narrowly without the gaps of over 5 eV, but those between two metals on one substrate didn't: they were 0.44 eV off against 0.38, though 70% of those measured at 0.2 eV or more had the right sign. The works were compared with those of 62 pairs, mostly from liquid drops on ceramics or glass and then raised by 28% (the median by which the solid metals' calculated surface energies exceed their liquids' measured surface tensions), and were 0.76 J/m² too high on average, most of all on nitrides, SiC and diamond, and their differences were worse than predicting none (1.04 against 0.54 J/m²). The dipole is unchecked. Where two metals' barriers were calculated to differ by 0.65 eV or more, the measured difference was typically a third of that, so a ranking of metals is the calculation's, and may not hold in real contacts. The 25 electron barriers that were calculated at 0.6 eV or less, with 1.5 eV or more for holes, were 0.5 eV too low on average. About a fifth of the library was added after this comparison: most of its magnets, ordered alloys and semimetals, every crystal of over 24 atoms, and those with Pr, Nd or a noble gas. Eleven electron barriers with those metals, seven of them Cr's, were then 0.77 eV off, or 0.43 without Cr on BN, which was 2.2 eV too low. Three more were stopped unfinished.", "properties": {"electron barrier": {"bar": "missed, with an error in a change of substrate of 0.63 eV, against a bar of 0.40 and 1.31 for predicting no change", "least_change_taken_as_resolved": "0.65 eV"}, "hole barrier": {"bar": "missed, with an error in a change of substrate of 0.80 eV, against a bar of 0.40 and 1.71 for predicting no change", "least_change_taken_as_resolved": "0.8 eV"}}, "failed": {"a barrier's change between two metals on one substrate": "an error of 0.44 eV, against a bar of 0.40 and 0.38 for predicting no change", "work of separation": "an error in a change of 1.04 J/m², against a bar of 0.45 and 0.54 for predicting no change"}}, "known_limit": "Against measurements of liquid metals on crystals with a gap, this method's works of separation did worse than predicting no change. They are those of ideal, clean faces, and can be many times the measured ones, above all on diamond, SiC and nitrides. Our DFT code often warns that a k-mesh, which is shifted off Γ, lacks the crystal's symmetry. For 107 bulk crystals with that warning, the HSE06 gaps were within 0.1 eV of VASP's. Its effect on the slabs is untested.", "warnings": ["Nothing tests how far the two crystals would react in time, or whether this interface could be grown. Other faces, endings or oxygen contents can give very different values."], "caution": "Some of these results are doubtful; see the notes after them.", "substrate": {"formula": "SnNb2O6", "space_group": "C2/c", "lattice_lengths_A": [17.081, 4.876, 5.55], "face": "(100)", "cells_in_the_ending": 1, "outer_planes_before_relaxing": "Sn, O₂ at 1.2 Å, O₂ at 2.4 Å, Nb₂ at 2.9 Å (the cut goes through a plane of Sn₂, and leaves it partly filled, with Sn)", "on_the_relaxed_bare_face": "each element's outermost atom lies at a depth of 0.0 Å for Sn, 0.8 Å for O and 2.4 Å for Nb", "hse06_gap_eV": 2.48, "r2scan_rvv10_gap_without_spin_orbit_coupling_eV": 1.91, "spin_orbit_coupling_included": true, "bare_ionisation_energy_eV": 5.57, "bare_electron_affinity_eV": 3.09}, "film": {"formula": "LaRh2", "space_group": "Fd-3m", "lattice_lengths_A": [7.628, 7.628, 7.628], "face": "(111)", "cells_in_the_ending": 1, "outer_planes_before_relaxing": "La, Rh₃ at 1.7 Å", "on_the_relaxed_bare_face": "each element's outermost atom lies at a depth of 0.0 Å for La and 1.4 Å for Rh", "note": "The lattice lengths are the unstrained crystal's, and the bare levels the strained film's.", "bare_work_function_eV": 2.04}, "fit": "2 cells of LaRh₂(111) on 2 of SnNb₂O₆(100), with [10-1] along [001], in 54.1 Å² and 144 atoms; the film is strained by +4.4% and +2.9% in the plane and −3.2% along its normal", "values": {"electron_barrier_eV": 0.3, "hole_barrier_eV": 2.18, "work_of_separation_J_per_m2": 2.96, "shortest_distance_across_A": 2.34, "interface_dipole_eV": -1.35}, "standard_errors": {"work_of_separation_J_per_m2": 0.03, "electron_barrier_eV": 0.24, "hole_barrier_eV": 0.24, "interface_dipole_eV": 0.38, "shortest_distance_across_A": 0.1}, "definitions": {"electron_barrier_eV": "The substrate's conduction edge less the Fermi level.", "hole_barrier_eV": "The Fermi level less the substrate's valence edge.", "work_of_separation_J_per_m2": "The energy to part the interface into two relaxed slabs, with the film still strained.", "shortest_distance_across_A": "The shortest distance between an atom of the substrate and one of the film.", "interface_dipole_eV": "How far joining raises the film's levels against the substrate's, from where a common vacuum level puts them.", "standard_errors": "Rough allowances for tied endings, a field in a slab, charge in r²SCAN's bands or a semimetal's gap on the k-mesh. They aren't statistical, and leave out the method's own error."}, "search": ["the learned potential PET-MAD, with D3's dispersion, relaxed 32 placings of 2 pairs of endings, and has a work of separation of 3.23 J/m² for this one", "SnNb₂O₆ ends, before relaxing and in one cell of its face, in Sn, O₂ at 1.2 Å, O₂ at 2.4 Å, Nb₂ at 2.9 Å (the cut goes through a plane of Sn₂, and leaves it partly filled, with Sn)", "LaRh₂ ends, before relaxing and in one cell of its face, in La, Rh₃ at 1.7 Å"], "other_endings": ["in the same DFT with LaRh₂ ending in Rh, La at 0.6 Å, Rh₃ at 2.2 Å, which ranks 0.08 J/m² behind: electron barrier 0.58 eV, hole barrier 1.90 eV, dipole −0.71 eV and work of separation 2.90 J/m², with a bare work function of 2.96 eV for LaRh₂ and Rh–O nearest across (its joined cell's furthest atom, of Sn, moved 2.00 Å; less sure, for a rearranged joined cell and the start of a reaction or of mixing)", "another pair of endings ties with the first, in this ranking or in the potential's alone, so its values could have come first"], "bonding": "shortest distance across 2.34 Å (La–O, the film's atom first); contacts within 1.17 times their covalent radii and 0.7 Å of both atoms' shortest: La–O 16.6 per nm² at 2.34–2.80 Å, Rh–Sn 11.1 per nm² at 2.47–2.97 Å, La–Sn 1.8 per nm² at 3.27 Å", "structure": {"cell_A": [[0.0, 5.55, 0.0], [-9.753, 0.0, 0.0], [0.0, 0.0, 51.2]], "symbols": "Sn O O O O Nb Nb O O O O Nb Nb O O O O Sn Sn O O O O Nb Nb O O O O Nb Nb O O O O Sn Sn O O O O Nb Nb O O O O Nb Nb O O O O Sn Sn O O O O Nb Nb O O O O Nb Nb O O O O Sn Sn O O O O Nb Nb O O O O Nb Nb O O O O Sn Sn O O O O Nb Nb O O O O Nb Nb O O O O Sn Rh La Rh Rh Rh La Rh La Rh Rh Rh La Rh La Rh Rh Rh La Rh La Rh Rh Rh La Rh La Rh Rh Rh La Rh La Rh Rh Rh La", "substrate_atoms": 108, "positions_from_the_learned_potential_A": [[-3.87, 0.71, 6.64], [-2.9, 4.57, 7.41], [-2.26, 1.7, 7.53], [-4.77, 2.81, 8.58], [-0.08, 0.15, 8.49], [-3.61, 4.15, 9.05], [-1.34, 1.46, 9.08], [-2.69, 0.39, 9.98], [-2.16, 3.18, 9.95], [-4.62, 4.39, 10.95], [-0.28, 1.6, 11.01], [-3.71, 0.62, 11.85], [-1.17, 3.4, 11.85], [-2.64, 2.05, 12.31], [-2.24, 4.83, 12.31], [-4.49, 0.19, 13.51], [-0.39, 2.97, 13.51], [-1.14, 1.09, 14.74], [-3.74, 3.86, 14.74], [-0.39, 4.76, 15.98], [-4.49, 1.98, 15.98], [-2.24, 2.9, 17.18], [-2.64, 0.12, 17.18], [-1.17, 4.33, 17.64], [-3.71, 1.55, 17.64], [-0.31, 0.59, 18.49], [-4.57, 3.37, 18.49], [-2.13, 4.51, 19.54], [-2.75, 1.73, 19.54], [-1.27, 0.77, 20.39], [-3.61, 3.55, 20.39], [-0.2, 2.2, 20.85], [-4.67, 4.98, 20.85], [-2.05, 0.34, 22.05], [-2.83, 3.12, 22.05], [-3.58, 1.24, 23.28], [-1.3, 4.01, 23.28], [-2.83, 4.91, 24.52], [-2.05, 2.13, 24.52], [-4.67, 3.05, 25.72], [-0.2, 0.27, 25.72], [-3.6, 4.49, 26.17], [-1.28, 1.74, 26.16], [-2.72, 0.73, 27.08], [-2.15, 3.51, 27.06], [-4.51, 4.66, 28.12], [-0.35, 1.91, 28.1], [-3.74, 0.93, 28.92], [-1.19, 3.74, 29.01], [-2.65, 2.34, 29.51], [-2.1, 5.27, 29.57], [-4.41, 0.47, 30.65], [-0.47, 3.25, 30.59], [-4.44, 4.27, 32.08], [-8.75, 0.71, 6.64], [-7.78, 4.57, 7.41], [-7.14, 1.7, 7.53], [-9.64, 2.81, 8.58], [-4.96, 0.15, 8.49], [-8.49, 4.15, 9.05], [-6.22, 1.46, 9.08], [-7.57, 0.39, 9.98], [-7.04, 3.18, 9.95], [-9.5, 4.39, 10.95], [-5.16, 1.6, 11.01], [-8.58, 0.62, 11.85], [-6.05, 3.4, 11.85], [-7.52, 2.05, 12.31], [-7.11, 4.83, 12.31], [-9.37, 0.19, 13.51], [-5.26, 2.97, 13.51], [-6.02, 1.09, 14.74], [-8.61, 3.86, 14.74], [-5.26, 4.76, 15.98], [-9.37, 1.98, 15.98], [-7.11, 2.9, 17.18], [-7.52, 0.12, 17.18], [-6.05, 4.33, 17.64], [-8.58, 1.55, 17.64], [-5.18, 0.59, 18.49], [-9.45, 3.37, 18.49], [-7.01, 4.51, 19.54], [-7.62, 1.73, 19.54], [-6.14, 0.77, 20.39], [-8.48, 3.55, 20.39], [-5.08, 2.2, 20.85], [-9.55, 4.98, 20.85], [-6.93, 0.34, 22.05], [-7.7, 3.12, 22.05], [-8.46, 1.24, 23.28], [-6.17, 4.01, 23.28], [-7.7, 4.91, 24.52], [-6.93, 2.13, 24.52], [-9.55, 3.05, 25.72], [-5.08, 0.27, 25.72], [-8.51, 4.51, 26.14], [-6.12, 1.73, 26.14], [-7.6, 0.75, 27.02], [-6.99, 3.54, 27.02], [-9.41, 4.67, 28.12], [-5.16, 1.87, 28.1], [-8.65, 0.94, 28.8], [-6.11, 3.77, 28.85], [-7.52, 2.38, 29.32], [-6.96, 5.27, 29.44], [-9.1, 0.66, 30.59], [-5.36, 3.24, 30.53], [-8.4, 4.0, 32.78], [-9.71, 1.25, 44.56], [-6.39, 1.26, 44.28], [-8.82, 5.4, 42.6], [-8.82, 2.66, 42.6], [-6.46, 4.02, 42.59], [-6.41, 1.25, 40.94], [-8.04, 4.03, 40.45], [-9.65, 1.25, 39.99], [-7.2, 2.64, 38.32], [-7.21, 5.42, 38.31], [-9.65, 4.03, 38.31], [-0.06, 1.28, 36.69], [-6.37, 1.25, 36.16], [-7.97, 4.05, 35.9], [-5.91, 5.34, 33.97], [-5.67, 2.69, 34.07], [-8.05, 1.36, 34.07], [-6.64, 1.33, 31.41], [-4.83, 4.03, 44.56], [-1.51, 4.03, 44.28], [-3.94, 2.62, 42.6], [-3.95, 5.43, 42.6], [-1.59, 1.25, 42.59], [-1.54, 4.03, 40.94], [-3.16, 1.25, 40.45], [-4.77, 4.03, 39.99], [-2.32, 5.42, 38.32], [-2.33, 2.64, 38.31], [-4.77, 1.25, 38.31], [-4.65, 4.01, 36.65], [-1.54, 4.04, 36.19], [-3.29, 1.22, 35.11], [-0.61, 2.63, 34.15], [-0.54, 5.42, 34.12], [-2.9, 3.98, 34.02], [-1.37, 1.25, 31.52]], "relaxed_positions_A": [[-3.87, 0.71, 6.64], [-2.9, 4.57, 7.41], [-2.26, 1.7, 7.53], [-4.77, 2.81, 8.58], [-0.08, 0.15, 8.49], [-3.61, 4.15, 9.05], [-1.34, 1.46, 9.08], [-2.69, 0.39, 9.98], [-2.16, 3.18, 9.95], [-4.62, 4.39, 10.95], [-0.28, 1.6, 11.01], [-3.71, 0.62, 11.85], [-1.17, 3.4, 11.85], [-2.64, 2.05, 12.31], [-2.24, 4.83, 12.31], [-4.49, 0.19, 13.51], [-0.39, 2.97, 13.51], [-1.14, 1.09, 14.74], [-3.74, 3.86, 14.74], [-0.39, 4.76, 15.98], [-4.49, 1.98, 15.98], [-2.24, 2.9, 17.18], [-2.64, 0.12, 17.18], [-1.17, 4.33, 17.64], [-3.71, 1.55, 17.64], [-0.31, 0.59, 18.49], [-4.57, 3.37, 18.49], [-2.13, 4.51, 19.54], [-2.75, 1.73, 19.54], [-1.27, 0.77, 20.39], [-3.61, 3.55, 20.39], [-0.2, 2.2, 20.85], [-4.67, 4.98, 20.85], [-2.05, 0.34, 22.05], [-2.83, 3.12, 22.05], [-3.58, 1.24, 23.28], [-1.3, 4.01, 23.28], [-2.83, 4.91, 24.52], [-2.05, 2.13, 24.52], [-4.67, 3.05, 25.72], [-0.2, 0.27, 25.72], [-3.6, 4.47, 26.18], [-1.28, 1.72, 26.18], [-2.73, 0.73, 27.05], [-2.15, 3.51, 27.06], [-4.54, 4.65, 28.1], [-0.34, 1.9, 28.09], [-3.75, 0.89, 28.94], [-1.19, 3.69, 29.02], [-2.63, 2.31, 29.49], [-2.15, 5.2, 29.52], [-4.44, 0.45, 30.62], [-0.46, 3.27, 30.65], [-4.4, 4.18, 32.13], [-8.75, 0.71, 6.64], [-7.78, 4.57, 7.41], [-7.14, 1.7, 7.53], [-9.64, 2.81, 8.58], [-4.96, 0.15, 8.49], [-8.49, 4.15, 9.05], [-6.22, 1.46, 9.08], [-7.57, 0.39, 9.98], [-7.04, 3.18, 9.95], [-9.5, 4.39, 10.95], [-5.16, 1.6, 11.01], [-8.58, 0.62, 11.85], [-6.05, 3.4, 11.85], [-7.52, 2.05, 12.31], [-7.11, 4.83, 12.31], [-9.37, 0.19, 13.51], [-5.26, 2.97, 13.51], [-6.02, 1.09, 14.74], [-8.61, 3.86, 14.74], [-5.26, 4.76, 15.98], [-9.37, 1.98, 15.98], [-7.11, 2.9, 17.18], [-7.52, 0.12, 17.18], [-6.05, 4.33, 17.64], [-8.58, 1.55, 17.64], [-5.18, 0.59, 18.49], [-9.45, 3.37, 18.49], [-7.01, 4.51, 19.54], [-7.62, 1.73, 19.54], [-6.14, 0.77, 20.39], [-8.48, 3.55, 20.39], [-5.08, 2.2, 20.85], [-9.55, 4.98, 20.85], [-6.93, 0.34, 22.05], [-7.7, 3.12, 22.05], [-8.46, 1.24, 23.28], [-6.17, 4.01, 23.28], [-7.7, 4.91, 24.52], [-6.93, 2.13, 24.52], [-9.55, 3.05, 25.72], [-5.08, 0.27, 25.72], [-8.5, 4.49, 26.16], [-6.13, 1.7, 26.17], [-7.61, 0.73, 27.02], [-7.01, 3.53, 27.03], [-9.43, 4.65, 28.12], [-5.17, 1.87, 28.07], [-8.65, 0.88, 28.86], [-6.1, 3.71, 28.89], [-7.52, 2.33, 29.35], [-7.03, 5.19, 29.46], [-9.22, 0.64, 30.59], [-5.34, 3.18, 30.53], [-8.73, 3.83, 32.45], [-9.64, 1.32, 44.51], [-6.32, 1.32, 44.22], [-8.75, 5.47, 42.54], [-8.76, 2.73, 42.54], [-6.4, 4.09, 42.54], [-6.35, 1.32, 40.89], [-7.97, 4.09, 40.39], [-9.58, 1.32, 39.93], [-7.13, 2.71, 38.26], [-7.14, 5.49, 38.26], [-9.58, 4.1, 38.25], [0.12, 1.34, 36.71], [-6.36, 1.33, 36.15], [-7.9, 4.14, 35.61], [-5.64, 5.49, 34.04], [-5.55, 2.77, 34.12], [-7.95, 1.44, 34.02], [-6.65, 1.26, 31.51], [-4.76, 4.1, 44.51], [-1.45, 4.1, 44.22], [-3.88, 2.69, 42.54], [-3.88, 5.5, 42.54], [-1.52, 1.32, 42.54], [-1.47, 4.1, 40.89], [-3.1, 1.32, 40.39], [-4.71, 4.1, 39.93], [-2.26, 5.49, 38.26], [-2.26, 2.71, 38.26], [-4.71, 1.32, 38.25], [-4.62, 4.08, 36.66], [-1.44, 4.11, 36.16], [-3.2, 1.28, 35.26], [-0.6, 2.59, 34.14], [-0.44, 5.37, 34.04], [-2.82, 4.06, 34.02], [-1.48, 1.2, 31.65]], "largest_force_eV_per_A": 0.052}, "notes_on_the_results": {"warnings": ["SnNb₂O₆'s bare levels, and so the dipole, are those of its partly filled plane, and may be far from a real surface's. So may the line-up, where the crystals hardly bond.", "The Fermi level has reached r²SCAN's own conduction band, whose carriers hold it back, so the barriers are less sure. The edges are read just behind the relaxed atoms.", "The joined cell has rearranged, moving an atom of La in LaRh₂ by 3.2 Å, and another search could end elsewhere.", "The crystals have begun to react or mix, and the values include that. These atoms have lost at least half of their shortest bonds to their own crystal, and are bonded to the other: 1 Sn of SnNb₂O₆ (from O to Rh) and 1 La of LaRh₂ (from Rh to O)."]}, "run_times": ["structure search with the learned potential PET-MAD and D3 (144 atoms): 614 s on 16 vCPUs (AMD EPYC).", "r²SCAN+rVV10 potentials and edges of a bulk crystal in our DFT code (18 atoms): 25 s on 16 vCPUs (Intel Xeon).", "HSE06 band edges of a bulk crystal in our DFT code (18 atoms): 12 s on 60 vCPUs (AMD EPYC).", "r²SCAN+rVV10 relaxation of a slab in our DFT code, 2 runs (108 to 144 atoms): 157 to 1,116 s each on 16 vCPUs (Intel Xeon).", "r²SCAN+rVV10 single point of a slab in our DFT code, 2 runs (144 atoms): 235 to 351 s each on 60 vCPUs (AMD EPYC, Intel Xeon).", "r²SCAN+rVV10 single point of a slab in our DFT code (108 atoms): 136 s on 16 vCPUs (AMD EPYC).", "r²SCAN+rVV10 relaxation of a slab in our DFT code, 2 runs (36 atoms): 204 to 321 s each on 16 vCPUs (Intel Xeon).", "r²SCAN+rVV10 single point of a slab in our DFT code, 2 runs (36 atoms): 195 to 227 s each on 16 vCPUs (Intel Xeon).", "r²SCAN+rVV10 relaxation of a slab in our DFT code (144 atoms): 3,091 s on 16 vCPUs (Intel Xeon)."]}